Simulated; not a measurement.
{"material": "Pnnm Ti₂Se(100) on R-3m BaTiF₆(10-10)", "family": "metals on semiconductors and insulators", "design": {"substrate": "BaTiF6", "film": "Ti2Se", "fit": 1}, "method": "One abrupt interface between two stoichiometric slabs in vacuum, at 0 K, with the film strained to the substrate. Indices are on the axes of each space group's standard setting. Each crystal was relaxed beforehand in r²SCAN+rVV10 in VASP. The learned potential PET-MAD ranked its faces and endings, and with D3 chose the arrangement, and but for magnetic metals and some other magnets set the film's thinning and inner displacements and each slab's far face, which DFT holds as they are. r²SCAN+rVV10 in our DFT code (PAW, 480 eV, dipole correction) relaxed up to 6 Å on each side of the interface, and the same atoms of each slab alone, for up to three pairs of endings. The values are those of the pair with the highest work of separation less the cost of its two cuts, which is the potential's less what the bare slabs gain in DFT. Band edges are those of the unstrained bulk crystals in HSE06, plus any spin–orbit shift from r²SCAN in VASP, lined up by the atoms' potentials in each slab's middle, and followed to the interface along any field there.", "check_against_measurements": {"summary": "The barriers were compared with published measurements on 249 pairs, whatever face was measured and with a pair's two barriers related by its measured gap, and were 0.45 eV off for electrons and 0.53 for holes (root mean square), with the largest misses on wide gaps. Their differences between two substrates under one metal beat predicting none, though for electrons only narrowly without the gaps of over 5 eV, but those between two metals on one substrate didn't: they were 0.44 eV off against 0.38, though 70% of those measured at 0.2 eV or more had the right sign. The works were compared with those of 62 pairs, mostly from liquid drops on ceramics or glass and then raised by 28% (the median by which the solid metals' calculated surface energies exceed their liquids' measured surface tensions), and were 0.76 J/m² too high on average, most of all on nitrides, SiC and diamond, and their differences were worse than predicting none (1.04 against 0.54 J/m²). The dipole is unchecked. Where two metals' barriers were calculated to differ by 0.65 eV or more, the measured difference was typically a third of that, so a ranking of metals is the calculation's, and may not hold in real contacts. The 25 electron barriers that were calculated at 0.6 eV or less, with 1.5 eV or more for holes, were 0.5 eV too low on average. About a fifth of the library was added after this comparison: most of its magnets, ordered alloys and semimetals, every crystal of over 24 atoms, and those with Pr, Nd or a noble gas. Eleven electron barriers with those metals, seven of them Cr's, were then 0.77 eV off, or 0.43 without Cr on BN, which was 2.2 eV too low. Three more were stopped unfinished.", "properties": {"electron barrier": {"bar": "missed, with an error in a change of substrate of 0.63 eV, against a bar of 0.40 and 1.31 for predicting no change", "least_change_taken_as_resolved": "0.65 eV"}, "hole barrier": {"bar": "missed, with an error in a change of substrate of 0.80 eV, against a bar of 0.40 and 1.71 for predicting no change", "least_change_taken_as_resolved": "0.8 eV"}}, "failed": {"a barrier's change between two metals on one substrate": "an error of 0.44 eV, against a bar of 0.40 and 0.38 for predicting no change", "work of separation": "an error in a change of 1.04 J/m², against a bar of 0.45 and 0.54 for predicting no change"}}, "known_limit": "Against measurements of liquid metals on crystals with a gap, this method's works of separation did worse than predicting no change. They are those of ideal, clean faces, and can be many times the measured ones, above all on diamond, SiC and nitrides.", "warnings": ["Only those faces of Ti₂Se that have small cells were tried, so it may have one of lower energy.", "Nothing tests how far the two crystals would react in time, or whether this interface could be grown. Other faces, endings or oxygen contents can give very different values."], "caution": "Some of these results are doubtful; see the notes after them.", "substrate": {"formula": "BaTiF6", "space_group": "R-3m", "lattice_lengths_A": [7.346, 7.346, 7.177], "face": "(10-10)", "cells_in_the_ending": 1, "outer_planes_before_relaxing": "F, F₂ at 0.7 Å, BaTi at 1.5 Å, F₃ at 2.2 Å (the cut goes through a plane of F₃, and leaves it partly filled, with F)", "on_the_relaxed_bare_face": "each element's outermost atom lies at a depth of 0.0 Å for F, 1.3 Å for Ti and 1.6 Å for Ba", "hse06_gap_eV": 6.64, "r2scan_rvv10_gap_without_spin_orbit_coupling_eV": 4.98, "spin_orbit_coupling_included": true, "bare_ionisation_energy_eV": 10.59, "bare_electron_affinity_eV": 3.95}, "film": {"formula": "Ti2Se", "space_group": "Pnnm", "lattice_lengths_A": [11.706, 14.487, 3.431], "face": "(100)", "cells_in_the_ending": 1, "outer_planes_before_relaxing": "TiSe, Ti at 0.5 Å, Ti₂ at 1.0 Å, TiSe at 1.3 Å", "on_the_relaxed_bare_face": "each element's outermost atom lies at a depth of 0.0 Å for Se and 0.4 Å for Ti", "note": "The lattice lengths are the unstrained crystal's, and the bare levels the strained film's.", "bare_work_function_eV": 3.77}, "fit": "2 cells of Ti₂Se(100) on 2 of BaTiF₆(10-10), with [001] along [0001], in 105.4 Å² and 216 atoms; the film is strained by +4.6% and +1.4% in the plane and −1.9% along its normal", "values": {"electron_barrier_eV": 0.51, "hole_barrier_eV": 6.13, "work_of_separation_J_per_m2": 0.96, "shortest_distance_across_A": 1.88, "interface_dipole_eV": -0.69}, "standard_errors": {"electron_barrier_eV": 0.2, "hole_barrier_eV": 0.2, "interface_dipole_eV": 0.2}, "definitions": {"electron_barrier_eV": "The substrate's conduction edge less the Fermi level.", "hole_barrier_eV": "The Fermi level less the substrate's valence edge.", "work_of_separation_J_per_m2": "The energy to part the interface into two relaxed slabs, with the film still strained.", "shortest_distance_across_A": "The shortest distance between an atom of the substrate and one of the film.", "interface_dipole_eV": "How far joining raises the film's levels against the substrate's, from where a common vacuum level puts them.", "standard_errors": "Rough allowances for tied endings, a field in a slab, charge in r²SCAN's bands or a semimetal's gap on the k-mesh. They aren't statistical, and leave out the method's own error."}, "search": ["the learned potential PET-MAD, with D3's dispersion, relaxed 30 placings of 3 pairs of endings, and has a work of separation of 1.27 J/m² for this one", "BaTiF₆ ends, before relaxing and in one cell of its face, in F, F₂ at 0.7 Å, BaTi at 1.5 Å, F₃ at 2.2 Å (the cut goes through a plane of F₃, and leaves it partly filled, with F)", "Ti₂Se ends, before relaxing and in one cell of its face, in TiSe, Ti at 0.5 Å, Ti₂ at 1.0 Å, TiSe at 1.3 Å"], "other_endings": ["in the same DFT with Ti₂Se ending in Se, TiSe at 0.8 Å, Ti at 1.3 Å, Ti₂ at 1.8 Å (the cut goes through a plane of Se₂, and leaves it partly filled, with Se), which ranks 0.36 J/m² behind: electron barrier 0.52 eV, hole barrier 6.12 eV, dipole −0.44 eV and work of separation 0.59 J/m², with a bare work function of 4.03 eV for Ti₂Se and Ti–F nearest across (its joined cell's furthest atom, of F, moved 2.92 Å; less sure, for charge in r²SCAN's own bands and a rearranged joined cell)"], "bonding": "shortest distance across 1.88 Å (Ti–F, the film's atom first); contacts within 1.17 times their covalent radii and 0.7 Å of both atoms' shortest: Ti–F 7.6 per nm² at 1.88–2.19 Å, Ti–Ti 0.9 per nm² at 3.57 Å", "structure": {"cell_A": [[7.177, 0.0, 0.0], [0.0, 14.692, 0.0], [0.0, 0.0, 44.8]], "symbols": "F F F Ba Ti F F F F F F Ba Ti F F F F F F Ba Ti F F F F F F Ba Ti F F F F F F Ba Ti F F F F F F Ba Ti F F F F F F Ba Ti F F F F F F Ba Ti F F F F F F Ba Ti F F F F F F Ba Ti F F F F F F Ba Ti F F F F F F Ba Ti F F F F F F Ba Ti F F F F F F Ba Ti F F F F F F Ba Ti F F F F F F Ba Ti F F F F F F Ba Ti F F F F F F Ba Ti F F F Se Se Ti Se Ti Ti Ti Ti Se Ti Ti Se Ti Ti Ti Ti Se Ti Se Se Ti Se Ti Ti Ti Ti Se Ti Ti Se Ti Ti Ti Ti Se Ti Se Se Ti Se Ti Ti Ti Ti Se Ti Ti Se Ti Ti Ti Ti Se Ti Se Se Ti Se Ti Ti Ti Ti Se Ti Ti Se Ti Ti Ti Ti Se Ti", "substrate_atoms": 144, "positions_from_the_learned_potential_A": [[4.72, 7.35, 6.61], [7.17, 1.25, 7.26], [0.01, 6.11, 7.26], [2.39, 7.35, 8.22], [6.0, 7.35, 7.93], [7.14, 3.68, 8.77], [4.88, 6.01, 8.75], [4.88, 1.34, 8.75], [2.31, 4.94, 9.31], [2.31, 2.41, 9.3], [7.06, 7.35, 9.53], [4.8, 3.68, 10.19], [1.18, 3.68, 10.13], [2.44, 7.35, 10.85], [0.13, 2.38, 10.97], [0.13, 4.97, 10.97], [4.7, 1.29, 11.58], [4.7, 6.06, 11.58], [2.38, 3.68, 11.58], [7.16, 7.35, 12.27], [3.59, 7.35, 12.35], [4.85, 3.67, 12.96], [2.46, 6.05, 13.08], [2.46, 1.29, 13.08], [7.11, 4.97, 13.71], [7.11, 2.38, 13.71], [4.72, 7.35, 13.83], [2.39, 3.67, 14.45], [5.98, 3.67, 14.45], [0.07, 7.35, 15.08], [4.85, 2.38, 15.2], [4.85, 4.97, 15.2], [2.33, 1.29, 15.83], [2.33, 6.05, 15.83], [7.11, 3.67, 15.95], [4.78, 7.35, 16.57], [1.2, 7.35, 16.57], [2.46, 3.67, 17.2], [0.07, 6.05, 17.32], [0.07, 1.29, 17.32], [4.72, 4.97, 17.95], [4.72, 2.38, 17.95], [2.33, 7.35, 18.07], [0.0, 3.67, 18.69], [3.59, 3.67, 18.69], [4.85, 7.35, 19.32], [2.46, 2.38, 19.44], [2.46, 4.97, 19.44], [7.11, 1.29, 20.07], [7.11, 6.05, 20.07], [4.72, 3.67, 20.19], [2.39, 7.34, 20.71], [5.98, 7.35, 20.78], [0.08, 3.57, 21.72], [4.91, 6.07, 21.66], [4.88, 1.26, 21.61], [2.33, 4.88, 22.26], [2.3, 2.15, 22.48], [0.0, 7.33, 22.27], [4.81, 3.58, 22.93], [1.27, 3.63, 23.16], [2.03, 7.68, 24.02], [0.28, 2.33, 24.05], [0.07, 4.88, 23.97], [5.11, 1.52, 24.87], [4.2, 6.21, 24.53], [2.55, 3.72, 24.5], [1.36, 14.62, 24.35], [4.66, 14.65, 25.8], [1.78, 6.93, 26.61], [2.98, 1.01, 26.11], [6.66, 0.24, 26.32], [4.72, 0.0, 6.61], [7.17, 8.6, 7.26], [0.01, 13.46, 7.26], [2.39, 0.0, 8.22], [6.0, 0.0, 7.93], [7.14, 11.03, 8.77], [4.88, 13.36, 8.75], [4.88, 8.68, 8.75], [2.31, 12.29, 9.31], [2.31, 9.75, 9.3], [7.06, 0.0, 9.53], [4.8, 11.02, 10.19], [1.18, 11.02, 10.13], [2.44, 0.0, 10.85], [0.13, 9.72, 10.97], [0.13, 12.32, 10.97], [4.7, 8.63, 11.58], [4.7, 13.41, 11.58], [2.38, 11.02, 11.58], [7.16, 0.0, 12.27], [3.59, 14.69, 12.35], [4.85, 11.02, 12.96], [2.46, 13.4, 13.08], [2.46, 8.64, 13.08], [7.11, 12.31, 13.71], [7.11, 9.73, 13.71], [4.72, 14.69, 13.83], [2.39, 11.02, 14.45], [5.98, 11.02, 14.45], [0.07, 14.69, 15.08], [4.85, 9.73, 15.2], [4.85, 12.31, 15.2], [2.33, 8.64, 15.83], [2.33, 13.4, 15.83], [7.11, 11.02, 15.95], [4.78, 14.69, 16.57], [1.2, 14.69, 16.57], [2.46, 11.02, 17.2], [0.07, 13.4, 17.32], [0.07, 8.64, 17.32], [4.72, 12.31, 17.95], [4.72, 9.73, 17.95], [2.33, 14.69, 18.07], [0.0, 11.02, 18.69], [3.59, 11.02, 18.69], [4.85, 14.69, 19.32], [2.46, 9.73, 19.44], [2.46, 12.31, 19.44], [7.11, 8.64, 20.07], [7.11, 13.4, 20.07], [4.72, 11.02, 20.19], [2.42, 0.0, 20.58], [5.99, 14.69, 20.77], [7.17, 11.04, 21.63], [4.88, 13.39, 21.56], [4.9, 8.62, 21.66], [2.16, 12.53, 22.41], [2.31, 9.85, 22.19], [0.02, 0.02, 22.24], [4.73, 11.13, 22.9], [1.18, 11.02, 23.08], [3.98, 14.16, 24.03], [0.04, 9.78, 23.92], [0.08, 12.32, 23.91], [4.56, 8.81, 24.59], [5.58, 12.89, 25.81], [2.42, 11.0, 24.45], [6.73, 7.3, 24.85], [3.27, 7.65, 25.37], [3.05, 13.2, 25.99], [2.93, 9.18, 26.54], [4.5, 7.11, 26.81], [6.6, 7.38, 38.19], [4.8, 14.49, 37.86], [4.8, 5.78, 37.22], [6.6, 10.79, 37.54], [4.8, 8.9, 36.9], [4.8, 2.19, 36.54], [4.8, 12.25, 36.29], [6.6, 14.68, 36.17], [6.6, 4.13, 36.32], [6.6, 6.95, 35.6], [6.6, 10.08, 34.98], [6.6, 12.74, 34.51], [6.6, 2.26, 34.4], [4.8, 4.61, 34.36], [4.8, 0.01, 33.97], [4.8, 8.14, 33.64], [6.6, 6.18, 33.2], [4.8, 11.4, 33.14], [4.8, 2.33, 32.58], [6.6, 9.67, 32.4], [6.6, 4.05, 31.82], [4.79, 13.55, 31.71], [6.59, 0.81, 31.35], [6.66, 7.3, 30.9], [6.56, 11.94, 30.65], [4.81, 9.54, 30.56], [4.81, 5.38, 30.41], [4.79, 2.68, 30.0], [4.81, 14.24, 29.25], [4.82, 11.49, 28.71], [5.13, 7.28, 28.64], [6.62, 4.57, 28.76], [6.62, 9.55, 28.52], [6.55, 1.38, 28.11], [4.83, 3.28, 27.43], [6.58, 13.12, 27.57], [3.01, 7.38, 38.19], [1.21, 14.49, 37.86], [1.21, 5.78, 37.22], [3.01, 10.79, 37.54], [1.22, 8.9, 36.9], [1.21, 2.19, 36.54], [1.22, 12.25, 36.29], [3.01, 14.68, 36.17], [3.01, 4.13, 36.32], [3.01, 6.95, 35.6], [3.01, 10.08, 34.98], [3.01, 12.74, 34.51], [3.01, 2.26, 34.4], [1.22, 4.61, 34.36], [1.22, 0.01, 33.97], [1.21, 8.14, 33.64], [3.01, 6.18, 33.2], [1.22, 11.4, 33.14], [1.22, 2.34, 32.58], [3.01, 9.66, 32.39], [3.02, 4.05, 31.82], [1.2, 13.53, 31.74], [2.99, 0.78, 31.34], [3.01, 7.29, 30.79], [3.0, 11.93, 30.62], [1.22, 9.54, 30.59], [1.23, 5.37, 30.4], [1.21, 2.65, 30.0], [1.16, 14.28, 29.38], [1.11, 11.5, 28.75], [1.03, 7.24, 28.52], [3.0, 4.47, 28.76], [2.96, 9.64, 28.46], [3.03, 1.39, 28.11], [1.18, 3.21, 27.43], [2.9, 12.96, 27.84]], "relaxed_positions_A": [[4.72, 7.35, 6.61], [7.17, 1.25, 7.26], [0.01, 6.11, 7.26], [2.39, 7.35, 8.22], [6.0, 7.35, 7.93], [7.14, 3.68, 8.77], [4.88, 6.01, 8.75], [4.88, 1.34, 8.75], [2.31, 4.94, 9.31], [2.31, 2.41, 9.3], [7.06, 7.35, 9.53], [4.8, 3.68, 10.19], [1.18, 3.68, 10.13], [2.44, 7.35, 10.85], [0.13, 2.38, 10.97], [0.13, 4.97, 10.97], [4.7, 1.29, 11.58], [4.7, 6.06, 11.58], [2.38, 3.68, 11.58], [7.16, 7.35, 12.27], [3.59, 7.35, 12.35], [4.85, 3.67, 12.96], [2.46, 6.05, 13.08], [2.46, 1.29, 13.08], [7.11, 4.97, 13.71], [7.11, 2.38, 13.71], [4.72, 7.35, 13.83], [2.39, 3.67, 14.45], [5.98, 3.67, 14.45], [0.07, 7.35, 15.08], [4.85, 2.38, 15.2], [4.85, 4.97, 15.2], [2.33, 1.29, 15.83], [2.33, 6.05, 15.83], [7.11, 3.67, 15.95], [4.78, 7.35, 16.57], [1.2, 7.35, 16.57], [2.46, 3.67, 17.2], [0.07, 6.05, 17.32], [0.07, 1.29, 17.32], [4.72, 4.97, 17.95], [4.72, 2.38, 17.95], [2.33, 7.35, 18.07], [0.0, 3.67, 18.69], [3.59, 3.67, 18.69], [4.85, 7.35, 19.32], [2.46, 2.38, 19.44], [2.46, 4.97, 19.44], [7.11, 1.29, 20.07], [7.11, 6.05, 20.07], [4.72, 3.67, 20.19], [2.39, 7.35, 20.81], [5.98, 7.35, 20.8], [0.07, 3.59, 21.64], [4.9, 6.05, 21.65], [4.87, 1.28, 21.61], [2.32, 4.92, 22.21], [2.3, 2.18, 22.44], [-0.0, 7.33, 22.28], [4.81, 3.58, 22.97], [1.26, 3.66, 23.11], [2.04, 7.72, 23.95], [0.25, 2.35, 23.99], [0.03, 4.91, 23.89], [5.14, 1.5, 24.79], [4.18, 6.19, 24.47], [2.52, 3.76, 24.46], [1.25, 14.64, 24.44], [4.59, 14.67, 25.73], [1.84, 6.85, 26.52], [2.96, 1.09, 26.06], [6.59, 0.27, 26.36], [4.72, 0.0, 6.61], [7.17, 8.6, 7.26], [0.01, 13.46, 7.26], [2.39, 0.0, 8.22], [6.0, 0.0, 7.93], [7.14, 11.03, 8.77], [4.88, 13.36, 8.75], [4.88, 8.68, 8.75], [2.31, 12.29, 9.31], [2.31, 9.75, 9.3], [7.06, 0.0, 9.53], [4.8, 11.02, 10.19], [1.18, 11.02, 10.13], [2.44, 0.0, 10.85], [0.13, 9.72, 10.97], [0.13, 12.32, 10.97], [4.7, 8.63, 11.58], [4.7, 13.41, 11.58], [2.38, 11.02, 11.58], [7.16, 0.0, 12.27], [3.59, 14.69, 12.35], [4.85, 11.02, 12.96], [2.46, 13.4, 13.08], [2.46, 8.64, 13.08], [7.11, 12.31, 13.71], [7.11, 9.73, 13.71], [4.72, 14.69, 13.83], [2.39, 11.02, 14.45], [5.98, 11.02, 14.45], [0.07, 14.69, 15.08], [4.85, 9.73, 15.2], [4.85, 12.31, 15.2], [2.33, 8.64, 15.83], [2.33, 13.4, 15.83], [7.11, 11.02, 15.95], [4.78, 14.69, 16.57], [1.2, 14.69, 16.57], [2.46, 11.02, 17.2], [0.07, 13.4, 17.32], [0.07, 8.64, 17.32], [4.72, 12.31, 17.95], [4.72, 9.73, 17.95], [2.33, 14.69, 18.07], [0.0, 11.02, 18.69], [3.59, 11.02, 18.69], [4.85, 14.69, 19.32], [2.46, 9.73, 19.44], [2.46, 12.31, 19.44], [7.11, 8.64, 20.07], [7.11, 13.4, 20.07], [4.72, 11.02, 20.19], [2.44, 0.0, 20.66], [5.99, 14.69, 20.8], [7.16, 11.04, 21.56], [4.88, 13.38, 21.57], [4.87, 8.63, 21.65], [2.16, 12.53, 22.37], [2.32, 9.84, 22.14], [0.05, 0.02, 22.24], [4.72, 11.1, 22.91], [1.16, 11.03, 23.03], [3.83, 14.28, 23.97], [-0.01, 9.77, 23.85], [0.03, 12.33, 23.84], [4.56, 8.82, 24.52], [5.57, 12.93, 25.77], [2.37, 11.0, 24.43], [6.75, 7.3, 24.84], [3.29, 7.63, 25.31], [3.04, 13.24, 25.93], [2.9, 9.14, 26.49], [4.59, 7.17, 26.7], [6.58, 7.4, 38.24], [4.79, 14.52, 37.91], [4.79, 5.8, 37.27], [6.58, 10.81, 37.58], [4.79, 8.92, 36.94], [4.79, 2.21, 36.58], [4.79, 12.27, 36.34], [6.58, 14.71, 36.22], [6.58, 4.15, 36.36], [6.58, 6.97, 35.64], [6.58, 10.1, 35.02], [6.58, 12.77, 34.55], [6.58, 2.28, 34.45], [4.79, 4.63, 34.4], [4.79, 0.03, 34.01], [4.79, 8.16, 33.68], [6.58, 6.2, 33.25], [4.79, 11.42, 33.18], [4.79, 2.37, 32.59], [6.58, 9.71, 32.41], [6.59, 4.07, 31.86], [4.77, 13.55, 31.74], [6.57, 0.78, 31.34], [6.64, 7.33, 30.88], [6.55, 11.95, 30.66], [4.78, 9.49, 30.55], [4.8, 5.36, 30.41], [4.77, 2.69, 30.0], [4.77, 14.21, 29.26], [4.79, 11.45, 28.74], [5.16, 7.21, 28.56], [6.6, 4.63, 28.72], [6.66, 9.43, 28.59], [6.55, 1.35, 28.16], [4.84, 3.28, 27.39], [6.52, 13.14, 27.58], [3.0, 7.4, 38.24], [1.2, 14.52, 37.91], [1.2, 5.8, 37.27], [2.99, 10.81, 37.58], [1.2, 8.92, 36.94], [1.2, 2.21, 36.58], [1.2, 12.27, 36.34], [2.99, 14.71, 36.22], [2.99, 4.15, 36.36], [2.99, 6.97, 35.64], [2.99, 10.1, 35.02], [3.0, 12.77, 34.55], [3.0, 2.28, 34.45], [1.2, 4.63, 34.4], [1.2, 0.03, 34.01], [1.2, 8.16, 33.68], [2.99, 6.2, 33.25], [1.2, 11.42, 33.18], [1.2, 2.36, 32.59], [3.0, 9.7, 32.42], [2.99, 4.08, 31.85], [1.18, 13.54, 31.78], [2.98, 0.76, 31.36], [3.01, 7.29, 30.77], [2.96, 11.95, 30.63], [1.22, 9.54, 30.6], [1.22, 5.36, 30.4], [1.21, 2.65, 30.0], [1.17, 14.26, 29.37], [1.1, 11.52, 28.78], [1.03, 7.15, 28.43], [3.0, 4.53, 28.69], [2.88, 9.53, 28.46], [3.0, 1.39, 28.09], [1.15, 3.22, 27.39], [2.91, 12.95, 27.79]], "largest_force_eV_per_A": 0.057}, "notes_on_the_results": {"warnings": ["BaTiF₆'s bare levels, and so the dipole, are those of its partly filled plane, and may be far from a real surface's. So may the line-up, where the crystals hardly bond.", "The Fermi level has reached r²SCAN's own conduction band, whose carriers hold it back, so the barriers are less sure. The edges are read just behind the relaxed atoms.", "The joined cell has rearranged, moving an atom of F in BaTiF₆ by 1.9 Å, and another search could end elsewhere."]}, "run_times": ["structure search with the learned potential PET-MAD and D3 (216 atoms): 623 s on 16 vCPUs (AMD EPYC).", "r²SCAN+rVV10 potentials and edges of a bulk crystal in our DFT code (8 atoms): 5 s on 16 vCPUs (AMD EPYC).", "HSE06 band edges of a bulk crystal in our DFT code (8 atoms): 7 s on 16 vCPUs (AMD EPYC).", "r²SCAN+rVV10 relaxation of a slab in our DFT code, 5 runs (72 to 216 atoms): 79 to 1,346 s each on 16 vCPUs (AMD EPYC, Intel Xeon).", "r²SCAN+rVV10 single point of a slab in our DFT code, 2 runs (216 atoms): 391 to 847 s each on 60 vCPUs (AMD EPYC, Intel Xeon).", "r²SCAN+rVV10 single point of a slab in our DFT code, 3 runs (72 to 144 atoms): 61 to 148 s each on 16 vCPUs (AMD EPYC, Intel Xeon)."]}